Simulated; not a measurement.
{"formula": "Sc6Ni13Ga4", "space_group": "Im-3m", "property": "orbital make-up of the electronic states", "method": {"name": "r²SCAN, with Löwdin's projections of the states", "program": "our DFT code", "known_error": "In our tests on 61 crystals, our DFT code and VASP agreed within 0.05 eV on a centre and 1 point on a share nine times in ten, but another choice of orbitals often changes a share by 10 to 60% of itself, and typically moves a centre by 0.1 eV, or by 0.3 for an early metal's d and 0.7 for a metal's p."}, "notes": ["Our DFT code projects the states on free atoms' orbitals, made orthogonal by Löwdin's method, and our own script averages over energy, so counts and shares are approximate.", "A shell's centre is the mean energy of the middle 80% of its filled states, over all its element's atoms, and its marks are the means around their 10% and 90% points. Its count includes its share of the bonds, so a formally empty shell has one too.", "Energies are from the Fermi level, and states are counted down to −12 eV, or −17 for Sc 3d, Ga 4s and Ga 4p. A shell may have gaps between its marks, so its centre is a mean and needn't be a level. Weight in a distant band can pull a mark far out, and the centre too.", "Densities of states are of both spins, and are converged to about 5%, except beside narrow peaks and in dips. Those at the Fermi level are averaged over about 0.1 eV, so beside a steep edge they take in its tail.", "The rest of the states lies in shells that aren't named, such as most elements' outer s, or in no orbital, as between the atoms. Most metals' empty p shells aren't projected on, so their neighbours' counts and shares take in part of that weight.", "The d shell of Sc is wide enough to take in part of the neighbours' states, so its weight in the filled states and at the Fermi level can be too high."], "values": {"filled_shells": {"Sc 3d": {"electrons_per_atom": 1.9, "centre_eV": -2.45, "lower_mark_eV": -5.0, "upper_mark_eV": -0.6}, "Ni 3d": {"electrons_per_atom": 8.9, "centre_eV": -2.23, "lower_mark_eV": -3.6, "upper_mark_eV": -1.1}, "Ga 4s": {"electrons_per_atom": 1.3, "centre_eV": -7.48, "lower_mark_eV": -9.0, "upper_mark_eV": -3.0}, "Ga 4p": {"electrons_per_atom": 2.6, "centre_eV": -3.67, "lower_mark_eV": -5.8, "upper_mark_eV": -1.1}}, "states_at_the_fermi_level_per_eV_per_atom": 0.46, "mean_states_per_eV_per_atom_in_ranges_from_the_fermi_level": {"−1.5 to 0 eV": 1.1, "−0.3 to 0 eV": 0.38, "0 to 0.3 eV": 0.63, "0 to 1.5 eV": 0.67}, "shares_at_the_fermi_level_percent": {"Ni 3d": 44, "Sc 3d": 25, "Ga 4p": 16, "Ga 4s": 1, "the rest": 13}, "states_at_the_fermi_level_per_eV_per_atom_of_its_element": {"Sc 3d": 0.43, "Ni 3d": 0.36, "Ga 4s": 0.039, "Ga 4p": 0.43}}, "structure": {"cell": {"a": 8.597}, "sites": [["Sc", "12e", 0.2958, 0, 0], ["Ni", "2a", 0, 0, 0], ["Ni", "24h", 0, 0.3394, 0.3394], ["Ga", "8c", 0.25, 0.25, 0.25]], "relaxed_in": "r²SCAN", "starting_structure": "a guess, made by putting other elements into another crystal's structure, and relaxing or resizing it with learned potentials"}, "ground_state": {"method": "r²SCAN", "program": "our DFT code", "energy_above_hull_meV_per_atom": 0, "magnetic_order": "none"}, "notes_on_the_results": {"notes": ["Within 1.5 eV of the Fermi level the density of states, per eV and atom and averaged over about 0.1 eV, is highest (2.77) at −1.25 eV. Within 1.5 eV of the Fermi level it is lowest (0.18) at +1.10 eV."]}, "run_times": {"this_property": ["Our DFT code, r²SCAN single point with density of states (23 atoms, 6×6×6 k-mesh, 11×11×11 k-mesh for the density of states): 57 s on 16 vCPUs (Intel Xeon)."]}}